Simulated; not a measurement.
{"formula": "AuScS2", "space_group": "R3m", "property": "band gap", "method": {"name": "HSE06, without phonons or spin–orbit coupling, but for the values that name the coupling", "program": "dft", "known_error": "In our tests on 150 semiconductors to which it gave 1 to 4 eV, HSE06 missed the measured gap by 0.3 eV on average, and was up to about 1 eV too narrow in ionic ones."}, "notes": ["The change that spin–orbit coupling makes to the gap is from HSE06 made self-consistent with it.", "In our tests on 16 gaps under 4 eV, HSE06 with the coupling was 0.2 eV narrower than measured on average, and it can be 1 eV narrower in an ionic crystal.", "Coordinates of k are in the reciprocal axes of the conventional cell."], "caution": "The crystal's structure or ground state is in some doubt; see the notes after the results.", "values": {"band_gap_eV": 1.51, "gap_type": "indirect", "valence_top_at": "Γ", "conduction_bottom_at": "zone-boundary point k = (0, 0.5, 1)", "least_direct_gap_eV": 2.37, "least_direct_gap_at": "Γ", "band_gap_with_spin_orbit_eV": 1.43, "least_direct_gap_with_spin_orbit_eV": 2.3}, "structure": {"cell": {"a": 3.737, "c": 20.407}, "sites": [["Au", "3a", 0, 0, 0], ["Sc", "3a", 0, 0, 0.1524], ["S", "3a", 0, 0, 0.4129], ["S", "3a", 0, 0, 0.886]], "relaxed_in": "r²SCAN", "starting_structure": "a guess, made by putting other elements into another crystal's structure, and relaxing or resizing it with learned potentials"}, "ground_state": {"method": "r²SCAN", "program": "dft", "energy_above_hull_meV_per_atom": 162, "band_gap_eV": 0.87, "band_gap_with_spin_orbit_eV": 0.8, "magnetic_order": "none"}, "notes_on_the_results": {"notes": ["The remaining notes are on the crystal's structure and ground state.", "Learned potentials relaxed some other structures of this formula and put them higher, and DFT didn't calculate them, so one may still be lower."]}, "run_times": {"this_property": ["HSE06 single point with band energies, 2 runs (4 atoms): 9 s (49 k-points, bands at 1 k-point) and 13 s (196 k-points, bands at 4 k-points) on 16 vCPUs (AMD EPYC).", "HSE06+SOC single point with band energies (4 atoms, 49 k-points, bands at 1 k-point): 35 s on 16 vCPUs (AMD EPYC).", "Together these used 15 vCPU-minutes."]}}